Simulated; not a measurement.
{"property": "migration barrier, by several methods", "host": "Ge", "host_structure": "diamond-cubic", "defect": "interstitial Zr", "charge": 2, "unpaired_electrons": 2, "definition": "The highest point of the lowest path that was found on which the guest can travel without end in at least one direction, counted from the defect's lowest form (a form is a relaxed local minimum), at a fixed charge and spin. As for diffusion in equilibrium, the path needn't pass through that form, though a guest that starts there has to get out of it first. The guest may take a host atom's site while that atom stays beside it (within 3.3 Å for the lowest form, unless the path has a lower one, and about 4.7 Å on the way, or 0.3 Å more in the larger cell). It leaves out the energy to form the defect, and any trapping at others. That path is r²SCAN's, for travel in all three dimensions. A rough first look in r²SCAN tried the charges +2, +1 and 0, and set aside +1 and 0, for which it had no lowest form that held its carriers. This one was taken as the only one left. It needn't be the stable one at a given Fermi level.", "in_every_method": "The structures are r²SCAN's, in fixed supercells on the host's r²SCAN lattice, and the other methods' values are at those. A method shares the doubts of those that it builds on. There is no zero-point, thermal or spin–orbit term, and the two functionals have no added dispersion term. The number of unpaired electrons is held. A charged cell has a uniform background, and no correction, which would nearly cancel in a barrier.", "check_against_measurements": "The measured barriers were of guests and vacancies, mostly in silicon, all under 2.1 eV, and none of a halogen. RPA+ and CCSD(T) came no nearer than r²SCAN. The search can miss a lower form or path, which no later method would mend, and a measured barrier can include trapping or be along a harder direction.", "methods": [{"method": "r²SCAN", "program": "dft", "how": "Plane-wave PAW DFT, on the host's r²SCAN lattice, with the supercell fixed and all atoms free. Forms were relaxed from many starts and joined by climbing-image elastic bands, in r²SCAN at 420 eV, in 64 sites with 2×2×2 k-points. The search then went on from its low forms and hops in 216 sites with one mean-value k-point. In all it took 66 relaxations and 21 bands in r²SCAN. r²SCAN's barrier is from single points on the deciding structures, at 520 eV with 2×2×2 k-points. Those runs were made earlier, and aren't among the times below.", "known_error": "It missed 20 measured barriers in covalent semiconductors by 0.11 eV on average (at worst 0.75 too low).", "barrier_eV": 1.58}, {"method": "HSE06", "program": "dft", "how": "r²SCAN's value, plus the change from r²SCAN to HSE06 in self-consistent single points, in 64 sites at 520 eV with 2×2×2 k-points.", "known_error": "It missed 20 measured barriers in covalent semiconductors by 0.14 eV on average (at worst 0.76 too low).", "barrier_eV": 1.67}, {"method": "RPA+ on r²SCAN's orbitals", "program": "dft", "how": "r²SCAN's value, plus the change from r²SCAN to exact exchange with random-phase correlation and a local short-range correction, evaluated once on r²SCAN's orbitals. That is for the whole cell of 64 sites at 500 eV, without the cores' correlation, at the one k-point (½, ½, 0).", "known_error": "It missed 19 measured barriers in covalent semiconductors by 0.11 eV on average (at worst 0.78 too low). Another k-point moved its change by up to 0.24 eV in a test with a small gap, and by 0.03 or less in four others.", "doubts": ["Some of these results are doubtful; see the notes after them."], "barrier_eV": 1.68, "each_run_with_its_scf": ["66.7 minutes on 60 vCPUs, with 34 GiB", "54.1 minutes on 60 vCPUs, with 34 GiB"], "notes_on_the_results": {"doubts": ["r²SCAN's gap at that k-point is only 0.32 eV in one structure, and the RPA is unsure at small gaps."]}}, {"method": "RPA+ on HSE06's orbitals", "program": "dft", "how": "HSE06's value, plus the change from HSE06 to exact exchange with random-phase correlation and a local short-range correction, evaluated once on HSE06's orbitals. That is for the whole cell of 64 sites at 500 eV, without the cores' correlation, at the one k-point (½, ½, 0).", "known_error": "It missed 20 measured barriers in covalent semiconductors by 0.11 eV on average (at worst 0.77 too low). Other k-points moved its change by up to 0.05 eV in five hops in Si and Ge.", "doubts": ["Some of these results are doubtful; see the notes after them."], "barrier_eV": 1.66, "each_run_with_its_scf": ["72.2 minutes on 60 vCPUs, with 49 GiB", "66.5 minutes on 60 vCPUs, with 49 GiB"], "notes_on_the_results": {"doubts": ["The program warned of gap_may_close, as given below."]}}, {"method": "CCSD(T) embedded in RPA+", "program": "dft", "how": "The value in RPA+ on HSE06's orbitals, plus the change when coupled cluster with singles, doubles and perturbative triples replaces it for a region around the defect, in the same cell and at the same k-point. It keeps about 8 to 11 virtual natural orbitals for each occupied one, with an MP2 correction for more. The rest of the crystal stays in RPA+.", "known_error": "It missed 20 measured barriers in covalent semiconductors by 0.11 eV on average (at worst 0.73 too low). A larger region or more virtual orbitals moved it by up to 0.03 eV in five simple closed-shell hops.", "why_null": "It wasn't run, since a region of whole shells, with all the nearest neighbours of the atoms that change, would have over about 33 occupied orbitals, the limit that was set for these machines' memory.", "barrier_eV": null}], "warnings_in_those_runs": {"gap_may_close": "In an SCF for embedding: The band gap may be spurious or overestimated because this calculation uses exact exchange with too few k-points."}, "structures": {"about": "r²SCAN's places in the smaller cell, in Å, of the atoms near the change, at the minimum and then at the saddle, where like atoms are paired by nearness. The saddle needn't lie beside the minimum, so the arrows needn't show a single hop, and an atom's periodic image may be nearer to the guest than the place that is shown.", "unit_cell_ang": [[5.675, 0.0, 0.0], [0.0, 5.675, 0.0], [0.0, 0.0, 5.675]], "supercell_ang": [[0.0, -11.35, 0.0], [-11.35, 0.0, 0.0], [0.0, 0.0, -11.35]], "atoms": ["Zr 0.00 0.00 0.00 → 0.70 0.68 0.71", "Ge 0.00 2.84 0.00 → -0.08 3.04 -0.07", "Ge 1.49 -1.55 1.48 → 1.49 -1.67 1.49", "Ge -1.48 -1.55 -1.50 → -1.39 -1.41 -1.39", "Ge -0.03 -0.01 2.93 → -0.09 -0.07 3.10", "Ge -1.57 1.46 1.56 → -1.68 1.43 1.51", "Ge 1.56 1.44 -1.57 → 1.51 1.43 -1.67", "Ge 2.95 -0.02 -0.03 → 3.09 -0.07 -0.09", "Ge -2.93 -0.01 0.02 → -2.92 -0.04 0.00", "Ge 0.02 -0.02 -2.95 → -0.01 -0.04 -2.91", "Ge 0.00 -3.00 0.00 → -0.01 -2.91 -0.01"]}, "run_times": ["r²SCAN single point, in the DFT code, 2 runs (65 atoms): 56 to 73 s each on 16 vCPUs (AMD EPYC).", "HSE06 single point, in the DFT code, 2 runs (65 atoms): 531 to 708 s each on 16 vCPUs (AMD EPYC).", "RPA+ single point on r²SCAN's orbitals, in the DFT code, 2 runs (65 atoms): 3,247 to 4,005 s each on 60 vCPUs (Intel Xeon).", "RPA+ single point on HSE06's orbitals, in the DFT code, 2 runs (65 atoms): 3,993 to 4,331 s each on 60 vCPUs (Intel Xeon)."]}